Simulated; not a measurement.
{"material": "C2/m TaSb₂(20-1) on Pnnm FeP₂(010)", "family": "metals on semiconductors and insulators", "design": {"substrate": "FeP2", "film": "TaSb2", "fit": 1}, "method": "One abrupt interface between two stoichiometric slabs in vacuum, at 0 K, with the film strained to the substrate. Indices are on the axes of each space group's standard setting. Each crystal was relaxed beforehand in r²SCAN+rVV10 in VASP. The learned potential PET-MAD ranked its faces and endings, and with D3 chose the arrangement, and but for magnetic metals and some other magnets set the film's thinning and inner displacements and each slab's far face, which DFT holds as they are. r²SCAN+rVV10 in our DFT code (PAW, 480 eV, dipole correction) relaxed up to 6 Å on each side of the interface, and the same atoms of each slab alone, for up to three pairs of endings. The values are those of the pair with the highest work of separation less the cost of its two cuts, which is the potential's less what the bare slabs gain in DFT. Band edges are those of the unstrained bulk crystals in HSE06, plus any spin–orbit shift from r²SCAN in VASP, lined up by the atoms' potentials in each slab's middle, and followed to the interface along any field there.", "check_against_measurements": {"summary": "The barriers were compared with published measurements on 249 pairs, whatever face was measured and with a pair's two barriers related by its measured gap, and were 0.45 eV off for electrons and 0.53 for holes (root mean square), with the largest misses on wide gaps. Their differences between two substrates under one metal beat predicting none, though for electrons only narrowly without the gaps of over 5 eV, but those between two metals on one substrate didn't: they were 0.44 eV off against 0.38, though 70% of those measured at 0.2 eV or more had the right sign. The works were compared with those of 62 pairs, mostly from liquid drops on ceramics or glass and then raised by 28% (the median by which the solid metals' calculated surface energies exceed their liquids' measured surface tensions), and were 0.76 J/m² too high on average, most of all on nitrides, SiC and diamond, and their differences were worse than predicting none (1.04 against 0.54 J/m²). The dipole is unchecked. Where two metals' barriers were calculated to differ by 0.65 eV or more, the measured difference was typically a third of that, so a ranking of metals is the calculation's, and may not hold in real contacts. The 25 electron barriers that were calculated at 0.6 eV or less, with 1.5 eV or more for holes, were 0.5 eV too low on average. About a fifth of the library was added after this comparison: most of its magnets, ordered alloys and semimetals, every crystal of over 24 atoms, and those with Pr, Nd or a noble gas. Eleven electron barriers with those metals, seven of them Cr's, were then 0.77 eV off, or 0.43 without Cr on BN, which was 2.2 eV too low. Three more were stopped unfinished.", "properties": {"electron barrier": {"bar": "missed, with an error in a change of substrate of 0.63 eV, against a bar of 0.40 and 1.31 for predicting no change", "least_change_taken_as_resolved": "0.65 eV"}, "hole barrier": {"bar": "missed, with an error in a change of substrate of 0.80 eV, against a bar of 0.40 and 1.71 for predicting no change", "least_change_taken_as_resolved": "0.8 eV"}}, "failed": {"a barrier's change between two metals on one substrate": "an error of 0.44 eV, against a bar of 0.40 and 0.38 for predicting no change", "work of separation": "an error in a change of 1.04 J/m², against a bar of 0.45 and 0.54 for predicting no change"}}, "known_limit": "Against measurements of liquid metals on crystals with a gap, this method's works of separation did worse than predicting no change. They are those of ideal, clean faces, and can be many times the measured ones, above all on diamond, SiC and nitrides.", "warnings": ["Nothing tests how far the two crystals would react in time, or whether this interface could be grown. Other faces, endings or oxygen contents can give very different values."], "caution": "Some of these results are doubtful; see the notes after them.", "substrate": {"formula": "FeP2", "space_group": "Pnnm", "lattice_lengths_A": [4.918, 5.621, 2.711], "face": "(010)", "cells_in_the_ending": 1, "outer_planes_before_relaxing": "P, Fe at 0.7 Å, P at 1.5 Å, P at 2.8 Å", "on_the_relaxed_bare_face": "each element's outermost atom lies at a depth of 0.0 Å for P and 0.9 Å for Fe", "hse06_gap_eV": 1.61, "r2scan_rvv10_gap_without_spin_orbit_coupling_eV": 0.68, "spin_orbit_coupling_included": false, "bare_ionisation_energy_eV": 6.49, "bare_electron_affinity_eV": 4.88}, "film": {"formula": "TaSb2", "space_group": "C2/m", "lattice_lengths_A": [10.245, 3.672, 8.328], "face": "(20-1)", "cells_in_the_ending": 1, "outer_planes_before_relaxing": "Sb, Sb at 0.3 Å, Ta at 1.0 Å, Ta at 2.1 Å", "on_the_relaxed_bare_face": "each element's outermost atom lies at a depth of 0.0 Å for Sb and 1.0 Å for Ta", "note": "The lattice lengths are the unstrained crystal's, and the bare levels the strained film's.", "bare_work_function_eV": 4.89}, "fit": "3 cells of TaSb₂(20-1) on 6 of FeP₂(010), with [112] along [102], in 80.0 Å² and 198 atoms; the film is strained by +2.4% and −1.9% in the plane and +0.1% along its normal", "values": {"electron_barrier_eV": 0.31, "hole_barrier_eV": 1.31, "work_of_separation_J_per_m2": 1.49, "shortest_distance_across_A": 2.48, "interface_dipole_eV": -0.29}, "standard_errors": {"electron_barrier_eV": 0.2, "hole_barrier_eV": 0.2, "interface_dipole_eV": 0.2}, "definitions": {"electron_barrier_eV": "The substrate's conduction edge less the Fermi level.", "hole_barrier_eV": "The Fermi level less the substrate's valence edge.", "work_of_separation_J_per_m2": "The energy to part the interface into two relaxed slabs, with the film still strained.", "shortest_distance_across_A": "The shortest distance between an atom of the substrate and one of the film.", "interface_dipole_eV": "How far joining raises the film's levels against the substrate's, from where a common vacuum level puts them.", "standard_errors": "Rough allowances for tied endings, a field in a slab, charge in r²SCAN's bands or a semimetal's gap on the k-mesh. They aren't statistical, and leave out the method's own error."}, "search": ["the learned potential PET-MAD, with D3's dispersion, relaxed 32 placings, and has a work of separation of 1.82 J/m² for this one", "FeP₂ ends, before relaxing and in one cell of its face, in P, Fe at 0.7 Å, P at 1.5 Å, P at 2.8 Å", "TaSb₂ ends, before relaxing and in one cell of its face, in Sb, Sb at 0.3 Å, Ta at 1.0 Å, Ta at 2.1 Å"], "other_endings": [], "bonding": "shortest distance across 2.48 Å (Sb–P, the film's atom first); contacts within 1.17 times their covalent radii and 0.7 Å of both atoms' shortest: Sb–P 6.3 per nm² at 2.48–2.80 Å, Ta–P 3.8 per nm² at 2.50–2.77 Å, Sb–Fe 3.8 per nm² at 2.66–2.76 Å", "structure": {"cell_A": [[5.422, 4.918, 0.0], [-5.422, 9.836, 0.0], [0.0, 0.0, 50.4]], "symbols": "P Fe P P Fe P P Fe P P Fe P P Fe P P Fe P P Fe P P Fe P P Fe P P Fe P P Fe P P Fe P P Fe P P Fe P P Fe P P Fe P P Fe P P Fe P P Fe P P Fe P P Fe P P Fe P P Fe P P Fe P P Fe P P Fe P P Fe P P Fe P P Fe P P Fe P P Fe P P Fe P P Fe P P Fe P P Fe P P Fe P P Fe P P Fe P P Fe P P Fe P P Fe P P Fe P P Fe P P Fe P P Fe P P Fe P P Fe P P Fe P Sb Sb Ta Ta Sb Sb Sb Sb Ta Ta Sb Sb Sb Sb Ta Ta Sb Sb Sb Sb Ta Ta Sb Sb Sb Sb Ta Ta Sb Sb Sb Sb Ta Ta Sb Sb Sb Sb Ta Ta Sb Sb Sb Sb Ta Ta Sb Sb Sb Sb Ta Ta Sb Sb", "substrate_atoms": 144, "positions_from_the_learned_potential_A": [[-2.71, 9.02, 7.15], [-1.36, 7.46, 7.99], [-2.71, 5.82, 8.6], [-1.36, 8.23, 9.97], [-2.71, 4.92, 10.69], [-1.35, 6.52, 11.42], [-2.71, 9.0, 12.74], [-1.36, 7.38, 13.48], [-2.71, 5.76, 14.21], [-1.36, 8.22, 15.55], [2.71, 9.84, 16.29], [-1.36, 6.54, 17.02], [-2.71, 9.0, 18.36], [-1.36, 7.38, 19.1], [-2.71, 5.76, 19.83], [-1.36, 8.22, 21.17], [2.71, 9.84, 21.91], [-1.36, 6.54, 22.64], [-2.71, 9.0, 23.98], [-1.37, 7.39, 24.72], [-2.72, 5.75, 25.42], [-1.36, 8.32, 26.79], [-2.69, 4.9, 27.49], [-1.34, 6.5, 28.01], [2.71, 4.11, 7.15], [-1.36, 12.38, 7.99], [-2.71, 10.74, 8.6], [-1.36, 13.15, 9.97], [-2.71, 9.84, 10.69], [-1.35, 11.44, 11.42], [2.71, 4.08, 12.74], [-1.36, 12.3, 13.48], [-2.71, 10.68, 14.21], [-1.36, 13.14, 15.55], [-2.71, 9.84, 16.29], [-1.36, 11.46, 17.02], [2.71, 4.08, 18.36], [-1.36, 12.3, 19.1], [-2.71, 10.68, 19.83], [-1.36, 13.14, 21.17], [-2.71, 9.84, 21.91], [-1.36, 11.46, 22.64], [2.73, 4.06, 23.95], [-1.34, 12.3, 24.73], [-2.7, 10.7, 25.44], [-1.32, 13.18, 26.81], [-2.68, 9.97, 27.54], [-1.28, 11.58, 28.36], [0.0, 4.11, 7.15], [1.35, 2.54, 7.99], [0.0, 0.9, 8.6], [1.36, 3.31, 9.97], [0.0, 0.01, 10.69], [1.36, 1.61, 11.42], [-0.0, 4.08, 12.74], [1.36, 2.46, 13.48], [-0.0, 0.84, 14.21], [1.36, 3.3, 15.55], [0.0, 0.0, 16.29], [1.36, 1.62, 17.02], [-0.0, 4.08, 18.36], [1.36, 2.46, 19.1], [-0.0, 0.84, 19.83], [1.36, 3.3, 21.17], [0.0, 0.0, 21.91], [1.36, 1.62, 22.64], [-0.02, 4.05, 23.94], [1.36, 2.46, 24.66], [0.01, 0.84, 25.42], [1.35, 3.38, 26.6], [-0.01, 0.11, 27.51], [1.34, 1.73, 27.97], [0.0, 9.02, 7.15], [1.35, 7.46, 7.99], [0.0, 5.82, 8.6], [1.36, 8.23, 9.97], [0.0, 4.92, 10.69], [1.36, 6.52, 11.42], [-0.0, 9.0, 12.74], [1.36, 7.38, 13.48], [-0.0, 5.76, 14.21], [1.36, 8.22, 15.55], [-0.0, 4.92, 16.29], [1.36, 6.54, 17.02], [-0.0, 9.0, 18.36], [1.36, 7.38, 19.1], [-0.0, 5.76, 19.83], [1.36, 8.22, 21.17], [-0.0, 4.92, 21.91], [1.36, 6.54, 22.64], [-0.0, 9.0, 23.98], [1.34, 7.37, 24.72], [-0.02, 5.75, 25.36], [1.33, 8.26, 26.8], [-0.01, 4.92, 27.33], [1.33, 6.47, 28.1], [0.0, 13.94, 7.15], [-4.07, 7.46, 7.99], [0.0, 10.74, 8.6], [-4.07, 8.23, 9.97], [0.0, 9.84, 10.69], [1.36, 11.44, 11.42], [-0.0, 13.91, 12.74], [1.36, 12.3, 13.48], [-0.0, 10.68, 14.21], [-4.07, 8.22, 15.55], [-0.0, 9.84, 16.29], [1.36, 11.46, 17.02], [-0.0, 13.91, 18.36], [1.36, 12.3, 19.1], [-0.0, 10.68, 19.83], [-4.07, 8.22, 21.17], [-0.0, 9.84, 21.91], [1.36, 11.46, 22.64], [0.01, 13.91, 23.98], [-4.06, 7.4, 24.73], [0.0, 10.69, 25.45], [-4.04, 8.34, 26.8], [0.01, 9.92, 27.48], [1.4, 11.47, 28.05], [2.71, 9.02, 7.15], [-1.36, 2.54, 7.99], [2.71, 5.82, 8.6], [-1.36, 3.31, 9.97], [2.71, 4.92, 10.69], [4.07, 6.52, 11.42], [2.71, 9.0, 12.74], [4.07, 7.38, 13.48], [2.71, 5.76, 14.21], [-1.36, 3.3, 15.55], [2.71, 4.92, 16.29], [4.07, 6.54, 17.02], [2.71, 9.0, 18.36], [4.07, 7.38, 19.1], [2.71, 5.76, 19.83], [-1.36, 3.3, 21.17], [2.71, 4.92, 21.91], [4.07, 6.54, 22.64], [2.7, 8.98, 23.97], [4.06, 7.36, 24.71], [2.72, 5.74, 25.4], [-1.39, 3.29, 26.78], [2.68, 4.94, 27.39], [3.92, 6.5, 28.25], [-2.42, 9.8, 43.25], [-0.56, 12.85, 43.01], [0.39, 0.71, 42.16], [-2.57, 11.82, 41.07], [3.75, 4.59, 40.53], [-3.46, 9.24, 40.12], [-2.74, 11.75, 38.17], [4.49, 4.94, 37.85], [-3.64, 9.18, 37.21], [2.49, 3.91, 36.05], [-0.21, 13.06, 35.42], [-3.83, 11.18, 35.11], [2.33, 3.84, 33.04], [0.47, 13.45, 32.82], [-4.0, 11.07, 32.14], [-1.45, 12.26, 31.01], [5.09, 4.87, 30.12], [-2.36, 9.67, 30.12], [1.2, 3.24, 43.25], [3.05, 6.29, 43.01], [-1.42, 3.99, 42.16], [1.04, 5.26, 41.07], [1.95, 7.87, 40.53], [0.15, 2.68, 40.12], [0.87, 5.19, 38.17], [2.68, 8.22, 37.85], [-0.02, 2.62, 37.21], [0.69, 7.19, 36.05], [3.41, 6.5, 35.42], [-0.21, 4.62, 35.11], [0.52, 7.12, 33.18], [4.09, 6.85, 32.54], [-0.29, 4.53, 32.07], [2.33, 6.0, 30.33], [2.93, 8.79, 30.01], [1.39, 3.25, 30.02], [-0.61, 6.52, 43.25], [1.24, 9.57, 43.01], [-3.23, 7.27, 42.16], [-0.77, 8.54, 41.07], [0.14, 11.15, 40.53], [-1.65, 5.96, 40.12], [-0.94, 8.47, 38.17], [0.87, 11.5, 37.85], [-1.83, 5.9, 37.21], [-1.12, 10.47, 36.05], [1.6, 9.78, 35.42], [-2.02, 7.9, 35.11], [-1.31, 10.41, 33.19], [2.44, 10.07, 32.82], [-2.23, 7.85, 32.29], [0.3, 9.18, 31.2], [1.26, 11.73, 30.51], [-0.55, 6.71, 30.34]], "relaxed_positions_A": [[-2.71, 9.02, 7.15], [-1.36, 7.46, 7.99], [-2.71, 5.82, 8.6], [-1.36, 8.23, 9.97], [-2.71, 4.92, 10.69], [-1.35, 6.52, 11.42], [-2.71, 9.0, 12.74], [-1.36, 7.38, 13.48], [-2.71, 5.76, 14.21], [-1.36, 8.22, 15.55], [2.71, 9.84, 16.29], [-1.36, 6.54, 17.02], [-2.71, 9.0, 18.36], [-1.36, 7.38, 19.1], [-2.71, 5.76, 19.83], [-1.36, 8.22, 21.17], [2.71, 9.84, 21.91], [-1.36, 6.54, 22.64], [-2.71, 9.0, 24.0], [-1.36, 7.39, 24.73], [-2.71, 5.75, 25.44], [-1.35, 8.3, 26.82], [-2.68, 4.91, 27.5], [-1.33, 6.49, 28.08], [2.71, 4.11, 7.15], [-1.36, 12.38, 7.99], [-2.71, 10.74, 8.6], [-1.36, 13.15, 9.97], [-2.71, 9.84, 10.69], [-1.35, 11.44, 11.42], [2.71, 4.08, 12.74], [-1.36, 12.3, 13.48], [-2.71, 10.68, 14.21], [-1.36, 13.14, 15.55], [-2.71, 9.84, 16.29], [-1.36, 11.46, 17.02], [2.71, 4.08, 18.36], [-1.36, 12.3, 19.1], [-2.71, 10.68, 19.83], [-1.36, 13.14, 21.17], [-2.71, 9.84, 21.91], [-1.36, 11.46, 22.64], [2.72, 4.05, 23.95], [-1.34, 12.28, 24.74], [-2.7, 10.69, 25.47], [-1.31, 13.15, 26.84], [-2.68, 9.95, 27.58], [-1.3, 11.56, 28.39], [0.0, 4.11, 7.15], [1.35, 2.54, 7.99], [0.0, 0.9, 8.6], [1.36, 3.31, 9.97], [0.0, 0.01, 10.69], [1.36, 1.61, 11.42], [0.0, 4.08, 12.74], [1.36, 2.46, 13.48], [0.0, 0.84, 14.21], [1.36, 3.3, 15.55], [0.0, 0.0, 16.29], [1.36, 1.62, 17.02], [0.0, 4.08, 18.36], [1.36, 2.46, 19.1], [0.0, 0.84, 19.83], [1.36, 3.3, 21.17], [0.0, 0.0, 21.91], [1.36, 1.62, 22.64], [-0.01, 4.05, 23.95], [1.35, 2.45, 24.67], [0.0, 0.84, 25.45], [1.35, 3.32, 26.64], [-0.0, 0.1, 27.53], [1.32, 1.7, 28.04], [0.0, 9.02, 7.15], [1.35, 7.46, 7.99], [0.0, 5.82, 8.6], [1.36, 8.23, 9.97], [0.0, 4.92, 10.69], [1.36, 6.52, 11.42], [0.0, 9.0, 12.74], [1.36, 7.38, 13.48], [0.0, 5.76, 14.21], [1.36, 8.22, 15.55], [0.0, 4.92, 16.29], [1.36, 6.54, 17.02], [0.0, 9.0, 18.36], [1.36, 7.38, 19.1], [0.0, 5.76, 19.83], [1.36, 8.22, 21.17], [0.0, 4.92, 21.91], [1.36, 6.54, 22.64], [0.0, 9.0, 23.99], [1.35, 7.37, 24.73], [-0.01, 5.75, 25.4], [1.35, 8.24, 26.82], [0.0, 4.92, 27.36], [1.41, 6.45, 28.13], [0.0, 13.94, 7.15], [-4.07, 7.46, 7.99], [0.0, 10.74, 8.6], [-4.07, 8.23, 9.97], [0.0, 9.84, 10.69], [1.36, 11.44, 11.42], [0.0, 13.91, 12.74], [1.36, 12.3, 13.48], [0.0, 10.68, 14.21], [-4.07, 8.22, 15.55], [0.0, 9.84, 16.29], [1.36, 11.46, 17.02], [0.0, 13.91, 18.36], [1.36, 12.3, 19.1], [0.0, 10.68, 19.83], [-4.07, 8.22, 21.17], [0.0, 9.84, 21.91], [1.36, 11.46, 22.64], [0.0, 13.91, 23.99], [-4.06, 7.39, 24.74], [0.01, 10.68, 25.48], [-4.06, 8.31, 26.84], [0.02, 9.88, 27.54], [1.41, 11.44, 28.12], [2.71, 9.02, 7.15], [-1.36, 2.54, 7.99], [2.71, 5.82, 8.6], [-1.36, 3.31, 9.97], [2.71, 4.92, 10.69], [4.07, 6.52, 11.42], [2.71, 9.0, 12.74], [4.07, 7.38, 13.48], [2.71, 5.76, 14.21], [-1.36, 3.3, 15.55], [2.71, 4.92, 16.29], [4.07, 6.54, 17.02], [2.71, 9.0, 18.36], [4.07, 7.38, 19.1], [2.71, 5.76, 19.83], [-1.36, 3.3, 21.17], [2.71, 4.92, 21.91], [4.07, 6.54, 22.64], [2.71, 8.98, 23.98], [4.06, 7.35, 24.73], [2.71, 5.73, 25.39], [-1.39, 3.27, 26.82], [2.65, 4.87, 27.35], [3.86, 6.42, 28.27], [-2.43, 9.84, 43.36], [-0.57, 12.89, 43.12], [0.38, 0.75, 42.27], [-2.58, 11.86, 41.19], [3.75, 4.63, 40.65], [-3.47, 9.29, 40.23], [-2.75, 11.79, 38.28], [4.48, 4.98, 37.96], [-3.65, 9.22, 37.33], [2.49, 3.96, 36.17], [-0.22, 13.11, 35.53], [-3.83, 11.22, 35.22], [2.32, 3.9, 33.13], [0.48, 13.48, 32.89], [-3.98, 11.09, 32.21], [-1.45, 12.3, 31.06], [5.11, 4.92, 30.2], [-2.34, 9.7, 30.21], [1.19, 3.28, 43.36], [3.04, 6.33, 43.12], [-1.43, 4.03, 42.27], [1.03, 5.31, 41.19], [1.94, 7.91, 40.65], [0.15, 2.73, 40.23], [0.86, 5.23, 38.28], [2.67, 8.26, 37.96], [-0.03, 2.66, 37.33], [0.68, 7.24, 36.17], [3.4, 6.55, 35.53], [-0.22, 4.67, 35.22], [0.51, 7.16, 33.28], [4.1, 6.9, 32.62], [-0.32, 4.58, 32.17], [2.41, 6.04, 30.38], [2.94, 8.83, 30.06], [1.36, 3.28, 30.12], [-0.62, 6.56, 43.36], [1.24, 9.61, 43.12], [-3.23, 7.31, 42.27], [-0.77, 8.58, 41.19], [0.13, 11.19, 40.65], [-1.66, 6.01, 40.23], [-0.94, 8.51, 38.28], [0.87, 11.54, 37.96], [-1.84, 5.94, 37.33], [-1.13, 10.52, 36.17], [1.59, 9.83, 35.53], [-2.03, 7.95, 35.22], [-1.32, 10.45, 33.27], [2.42, 10.09, 32.91], [-2.21, 7.86, 32.37], [0.31, 9.21, 31.26], [1.28, 11.74, 30.57], [-0.49, 6.74, 30.42]], "largest_force_eV_per_A": 0.026}, "notes_on_the_results": {"warnings": ["Alone, the slab of FeP₂ has states deep in its gap, as a face that isn't fully reconstructed does. Its bare levels, the dipole and the work may therefore be far from a real surface's, and so may the line-up where the crystals hardly bond.", "The Fermi level has reached r²SCAN's own conduction band, whose carriers hold it back, so the barriers are less sure. The edges are read just behind the relaxed atoms.", "TaSb₂ has few states at its Fermi level, which its faces, strain or doping can therefore move, and it's calculated without spin–orbit coupling."]}, "run_times": ["structure search with the learned potential PET-MAD and D3 (198 atoms): 285 s on 16 vCPUs (AMD EPYC).", "r²SCAN+rVV10 potentials and edges of a bulk crystal in our DFT code (6 atoms): 7 s on 16 vCPUs (AMD EPYC).", "HSE06 band edges of a bulk crystal in our DFT code (6 atoms): 6 s on 16 vCPUs (AMD EPYC).", "r²SCAN+rVV10 relaxation of a slab in our DFT code, 3 runs (54 to 198 atoms): 84 to 1,422 s each on 16 vCPUs (AMD EPYC, Intel Xeon).", "r²SCAN+rVV10 single point of a slab in our DFT code (198 atoms): 556 s on 60 vCPUs (Intel Xeon).", "r²SCAN+rVV10 single point of a slab in our DFT code, 2 runs (54 to 144 atoms): 113 to 370 s each on 16 vCPUs (AMD EPYC)."]}